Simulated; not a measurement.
{"formula": "La5Pd2As", "space_group": "I4/mcm", "property": "Bader charges", "method": {"name": "r²SCAN, with Bader's analysis of the density", "program": "our DFT code", "known_error": "In our tests on over 100 crystals, our DFT code's and VASP's mean charges of an element differed by 0.01 e in the median, and by about 0.3 e at most, in perchlorates, where our DFT code's match a calculation with all the electrons."}, "notes": ["Sites are numbered by element in the order of the structure's list, and are given only where an element's atoms differ by 0.05 e or more.", "A Bader charge is not an oxidation state: in a salt it's usually smaller, and in an alloy it also counts how the atoms share the space.", "Our own script averages the atoms' charges, and gives any maximum of the density on a bond between two like atoms of a non-metal or metalloid to those atoms.", "Electrons between the atoms, as in an electride, count as an atom's unless the density has a maximum there."], "caution": "The crystal's structure or ground state is in some doubt; see the notes after the results.", "structure": {"cell": {"a": 8.221, "c": 13.316}, "sites": [["La", "4c", 0, 0, 0], ["La", "16l", 0.1592, 0.6592, 0.1459], ["Pd", "8h", 0.3673, 0.8673, 0], ["As", "4a", 0, 0, 0.25]], "relaxed_in": "r²SCAN", "starting_structure": "a guess, made by putting other elements into a structure that a learned potential had relaxed, and scaling its cell"}, "values": {"mean_charges_e": {"La": 1.07, "Pd": -1.77, "As": -1.84}, "charges_of_unlike_sites_e": {"La1": 1.19, "La2": 1.05}, "mean_basin_volumes_Å3": {"La": 26.1, "Pd": 29.6, "As": 35.1}}, "ground_state": {"method": "r²SCAN", "program": "our DFT code", "energy_above_hull_meV_per_atom": 98, "magnetic_order": "ferromagnetic", "kind_of_order_is_decided_in_this_method": false}, "notes_on_the_results": {"notes": ["The remaining notes are on the crystal's structure and ground state.", "The magnetic order is undecided, since the lowest states are too close to rank with confidence. DFT often gives a metal weak moments that the real one lacks, so this one's may not be real."]}, "run_times": {"this_property": ["Our DFT code, r²SCAN single point with Bader charges (16 atoms, 200 k-points, spin-polarised): 1.9 min on 16 vCPUs (Intel Xeon)."]}}